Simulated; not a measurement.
{"formula": "La2Rh3Ir3B4", "space_group": "P2/m", "property": "Bader charges", "method": {"name": "r²SCAN, with Bader's analysis of the density", "program": "our DFT code", "known_error": "In our tests on over 100 crystals, our DFT code's and VASP's mean charges of an element differed by 0.01 e in the median, and by about 0.3 e at most, in perchlorates, where our DFT code's match a calculation with all the electrons."}, "notes": ["A Bader charge is not an oxidation state: in a salt it's usually smaller, and in an alloy it also counts how the atoms share the space.", "Our own script averages the atoms' charges, and gives any maximum of the density on a bond between two like atoms of a non-metal or metalloid to those atoms.", "Electrons between the atoms, as in an electride, count as an atom's unless the density has a maximum there.", "The values leave out spin–orbit coupling."], "values": {"mean_charges_e": {"La": 1.54, "Rh": -0.35, "Ir": -0.59, "B": -0.06}, "mean_basin_volumes_Å3": {"La": 18.1, "Rh": 15.5, "Ir": 17.3, "B": 7.7}}, "structure": {"cell": {"a": 5.532, "b": 3.122, "c": 9.565, "beta": 90.06}, "sites": [["La", "2m", 0.2485, 0, 0.7507], ["Rh", "1b", 0, 0.5, 0], ["Rh", "1e", 0.5, 0.5, 0], ["Rh", "1f", 0, 0.5, 0.5], ["Ir", "1h", 0.5, 0.5, 0.5], ["Ir", "2n", 0.2505, 0.5, 0.2494], ["B", "2m", 0.2501, 0, 0.0845], ["B", "2m", 0.2506, 0, 0.4167]], "relaxed_in": "r²SCAN", "starting_structure": "a guess, made by putting other elements into another crystal's structure, and relaxing or resizing it with learned potentials"}, "ground_state": {"method": "r²SCAN", "program": "our DFT code", "energy_above_hull_meV_per_atom": 47, "magnetic_order": "none"}, "run_times": {"this_property": ["Our DFT code, r²SCAN single point with Bader charges (12 atoms, 546 k-points): 21 s on 16 vCPUs (AMD EPYC)."]}}